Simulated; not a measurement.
{"material": "Pnma Pd₃B(001) on Fd-3m La₂Hf₂O₇(110)", "family": "metals on semiconductors and insulators", "design": {"substrate": "La2Hf2O7", "film": "Pd3B", "fit": 1}, "method": "One abrupt interface between two stoichiometric slabs in vacuum, at 0 K, with the film strained to the substrate. Indices are on the axes of each space group's standard setting. Each crystal was relaxed beforehand in r²SCAN+rVV10 in VASP. The learned potential PET-MAD ranked its faces and endings, and with D3 chose the arrangement, and but for magnetic metals and some other magnets set the film's thinning and inner displacements and each slab's far face, which DFT holds as they are. r²SCAN+rVV10 in our DFT code (PAW, 480 eV, dipole correction) relaxed up to 6 Å on each side of the interface, and the same atoms of each slab alone, for up to three pairs of endings. The values are those of the pair with the highest work of separation less the cost of its two cuts, which is the potential's less what the bare slabs gain in DFT. Band edges are those of the unstrained bulk crystals in HSE06, plus any spin–orbit shift from r²SCAN in VASP, lined up by the atoms' potentials in each slab's middle, and followed to the interface along any field there.", "check_against_measurements": {"summary": "The barriers were compared with published measurements on 249 pairs, whatever face was measured and with a pair's two barriers related by its measured gap, and were 0.45 eV off for electrons and 0.53 for holes (root mean square), with the largest misses on wide gaps. Their differences between two substrates under one metal beat predicting none, though for electrons only narrowly without the gaps of over 5 eV, but those between two metals on one substrate didn't: they were 0.44 eV off against 0.38, though 70% of those measured at 0.2 eV or more had the right sign. The works were compared with those of 62 pairs, mostly from liquid drops on ceramics or glass and then raised by 28% (the median by which the solid metals' calculated surface energies exceed their liquids' measured surface tensions), and were 0.76 J/m² too high on average, most of all on nitrides, SiC and diamond, and their differences were worse than predicting none (1.04 against 0.54 J/m²). The dipole is unchecked. Where two metals' barriers were calculated to differ by 0.65 eV or more, the measured difference was typically a third of that, so a ranking of metals is the calculation's, and may not hold in real contacts. The 25 electron barriers that were calculated at 0.6 eV or less, with 1.5 eV or more for holes, were 0.5 eV too low on average. About a fifth of the library was added after this comparison: most of its magnets, ordered alloys and semimetals, every crystal of over 24 atoms, and those with Pr, Nd or a noble gas. Eleven electron barriers with those metals, seven of them Cr's, were then 0.77 eV off, or 0.43 without Cr on BN, which was 2.2 eV too low. Three more were stopped unfinished.", "properties": {"electron barrier": {"bar": "missed, with an error in a change of substrate of 0.63 eV, against a bar of 0.40 and 1.31 for predicting no change", "least_change_taken_as_resolved": "0.65 eV"}, "hole barrier": {"bar": "missed, with an error in a change of substrate of 0.80 eV, against a bar of 0.40 and 1.71 for predicting no change", "least_change_taken_as_resolved": "0.8 eV"}}, "failed": {"a barrier's change between two metals on one substrate": "an error of 0.44 eV, against a bar of 0.40 and 0.38 for predicting no change", "work of separation": "an error in a change of 1.04 J/m², against a bar of 0.45 and 0.54 for predicting no change"}}, "known_limit": "Against measurements of liquid metals on crystals with a gap, this method's works of separation did worse than predicting no change. They are those of ideal, clean faces, and can be many times the measured ones, above all on diamond, SiC and nitrides. Our DFT code often warns that a k-mesh, which is shifted off Γ, lacks the crystal's symmetry. For 107 bulk crystals with that warning, the HSE06 gaps were within 0.1 eV of VASP's. Its effect on the slabs is untested.", "warnings": ["Nothing tests how far the two crystals would react in time, or whether this interface could be grown. Other faces, endings or oxygen contents can give very different values."], "caution": "Some of these results are doubtful; see the notes after them.", "substrate": {"formula": "La2Hf2O7", "space_group": "Fd-3m", "lattice_lengths_A": [10.736, 10.736, 10.736], "face": "(110)", "cells_in_the_ending": 1, "outer_planes_before_relaxing": "O₂, LaHf at 0.3 Å, O₂ at 0.7 Å, La₂Hf₂O₆ at 2.2 Å (the cut goes through a plane of O₄, and leaves it partly filled, with O₂)", "on_the_relaxed_bare_face": "each element's outermost atom lies at a depth of 0.0 Å for O, 0.2 Å for La and 0.3 Å for Hf", "hse06_gap_eV": 5.9, "r2scan_rvv10_gap_without_spin_orbit_coupling_eV": 4.76, "spin_orbit_coupling_included": true, "bare_ionisation_energy_eV": 6.66, "bare_electron_affinity_eV": 0.76}, "film": {"formula": "Pd3B", "space_group": "Pnma", "lattice_lengths_A": [5.474, 7.608, 4.852], "face": "(001)", "cells_in_the_ending": 1, "outer_planes_before_relaxing": "B, Pd₃ at 0.5 Å, Pd₃ at 1.3 Å, B at 1.8 Å", "on_the_relaxed_bare_face": "each element's outermost atom lies at a depth of 0.0 Å for B and 0.0 Å for Pd", "note": "The lattice lengths are the unstrained crystal's, and the bare levels the strained film's.", "bare_work_function_eV": 5.01}, "fit": "2 cells of Pd₃B(001) on 1 of La₂Hf₂O₇(110), with [010] along [1-10], in 81.5 Å² and 190 atoms; the film is strained by −0.2% and −1.9% in the plane and +1.5% along its normal", "values": {"electron_barrier_eV": 2.5, "hole_barrier_eV": 3.4, "work_of_separation_J_per_m2": 1.11, "shortest_distance_across_A": 1.35, "interface_dipole_eV": 1.74}, "standard_errors": {}, "definitions": {"electron_barrier_eV": "The substrate's conduction edge less the Fermi level.", "hole_barrier_eV": "The Fermi level less the substrate's valence edge.", "work_of_separation_J_per_m2": "The energy to part the interface into two relaxed slabs, with the film still strained.", "shortest_distance_across_A": "The shortest distance between an atom of the substrate and one of the film.", "interface_dipole_eV": "How far joining raises the film's levels against the substrate's, from where a common vacuum level puts them."}, "search": ["the learned potential PET-MAD, with D3's dispersion, relaxed 32 placings, and has a work of separation of 1.13 J/m² for this one", "La₂Hf₂O₇ ends, before relaxing and in one cell of its face, in O₂, LaHf at 0.3 Å, O₂ at 0.7 Å, La₂Hf₂O₆ at 2.2 Å (the cut goes through a plane of O₄, and leaves it partly filled, with O₂)", "Pd₃B ends, before relaxing and in one cell of its face, in B, Pd₃ at 0.5 Å, Pd₃ at 1.3 Å, B at 1.8 Å"], "other_endings": [], "bonding": "shortest distance across 1.35 Å (B–O, the film's atom first); contacts within 1.17 times their covalent radii and 0.7 Å of both atoms' shortest: B–O 1.2 per nm² at 1.35 Å, Pd–Hf 3.7 per nm² at 2.91–3.35 Å, Pd–La 3.7 per nm² at 2.97–3.18 Å", "structure": {"cell_A": [[7.592, 0.0, 0.0], [0.0, 10.736, 0.0], [0.0, 0.0, 44.8]], "symbols": "O O La Hf O O La La Hf Hf O O O O O O O O O O La La Hf Hf O O O O La La Hf Hf O O O O O O O O O O La La Hf Hf O O O O La La Hf Hf O O O O O O O O O O La La Hf Hf O O O O La La Hf Hf O O O O O O O O O O La La Hf Hf O O O O La La Hf Hf O O O O O O O O La Hf O O B Pd Pd Pd Pd Pd Pd B B Pd Pd Pd Pd Pd Pd B B Pd Pd Pd Pd Pd Pd B B Pd Pd Pd Pd Pd Pd B B Pd Pd Pd Pd Pd Pd B B Pd Pd Pd Pd Pd Pd B B Pd Pd Pd Pd Pd Pd B B Pd Pd Pd Pd Pd Pd B B Pd Pd Pd Pd Pd Pd B B Pd Pd Pd Pd Pd Pd B", "substrate_atoms": 110, "positions_from_the_learned_potential_A": [[5.9, 8.11, 6.54], [1.69, 8.11, 6.53], [3.79, 9.57, 6.74], [7.59, 9.23, 6.88], [1.48, 0.01, 7.09], [6.12, 0.01, 7.09], [1.92, 6.7, 8.5], [5.67, 6.7, 8.5], [1.8, 1.2, 8.69], [5.79, 1.2, 8.69], [3.79, 8.3, 8.56], [0.0, 5.51, 8.64], [0.0, 2.12, 8.62], [3.8, 0.72, 8.37], [0.0, 8.55, 8.69], [3.8, 5.18, 8.61], [1.58, 10.7, 10.19], [2.26, 2.7, 10.06], [5.34, 2.7, 10.05], [6.01, 10.7, 10.2], [7.59, 4.04, 10.36], [3.8, 9.26, 10.6], [7.59, 9.32, 10.58], [3.79, 4.1, 10.38], [6.01, 8.07, 10.87], [5.35, 5.36, 10.88], [2.24, 5.36, 10.88], [1.58, 8.07, 10.87], [5.69, 1.34, 12.4], [1.9, 1.34, 12.4], [5.69, 6.71, 12.4], [1.9, 6.71, 12.4], [7.59, 2.68, 12.4], [3.8, 10.74, 12.4], [3.8, 7.57, 12.4], [0.0, 5.85, 12.4], [3.8, 3.16, 12.4], [0.0, 10.26, 12.4], [5.35, 5.37, 13.96], [6.03, 8.05, 13.96], [1.56, 8.05, 13.96], [2.24, 5.37, 13.96], [3.8, 9.39, 14.3], [0.0, 4.03, 14.3], [3.8, 4.03, 14.3], [0.0, 9.39, 14.3], [2.24, 2.68, 14.64], [1.56, 10.74, 14.64], [6.03, 10.74, 14.64], [5.35, 2.68, 14.64], [1.9, 6.71, 16.2], [5.69, 6.71, 16.2], [1.9, 1.34, 16.2], [5.69, 1.34, 16.2], [3.8, 8.05, 16.2], [0.0, 5.37, 16.2], [0.0, 2.2, 16.2], [3.8, 0.48, 16.2], [0.0, 8.53, 16.2], [3.8, 4.89, 16.2], [1.56, 0.0, 17.76], [2.24, 2.68, 17.76], [5.35, 2.68, 17.76], [6.03, 0.0, 17.76], [0.0, 4.03, 18.1], [3.8, 9.39, 18.1], [0.0, 9.39, 18.1], [3.8, 4.03, 18.1], [6.03, 8.05, 18.44], [5.35, 5.37, 18.44], [2.24, 5.37, 18.44], [1.56, 8.05, 18.44], [5.67, 1.41, 19.95], [1.93, 1.42, 19.99], [5.71, 6.67, 19.99], [1.89, 6.67, 19.97], [7.59, 2.71, 20.02], [3.8, 0.02, 19.98], [3.8, 7.56, 19.99], [0.0, 5.86, 19.96], [3.79, 3.17, 20.02], [7.59, 10.25, 20.02], [5.36, 5.33, 21.5], [6.05, 8.05, 21.52], [1.56, 8.04, 21.54], [2.23, 5.36, 21.52], [3.83, 9.22, 21.76], [7.56, 4.05, 22.05], [3.79, 4.1, 22.02], [0.0, 9.32, 21.86], [2.22, 2.72, 22.28], [1.62, 10.71, 22.22], [5.97, 10.7, 22.23], [5.35, 2.71, 22.29], [1.95, 6.67, 23.73], [5.66, 6.67, 24.04], [1.8, 1.25, 23.69], [5.77, 1.27, 23.67], [3.82, 8.24, 23.79], [0.01, 5.51, 23.76], [7.58, 2.16, 23.8], [3.79, 0.96, 24.1], [7.58, 8.58, 23.79], [3.79, 5.15, 23.77], [1.45, 10.7, 25.21], [6.08, 0.03, 25.28], [3.81, 9.73, 25.62], [7.48, 9.36, 25.64], [5.91, 8.04, 25.92], [1.77, 8.09, 25.82], [2.0, 5.31, 38.26], [5.79, 7.8, 38.27], [3.4, 9.23, 38.27], [0.59, 9.24, 38.26], [3.4, 6.59, 37.6], [0.6, 6.59, 37.6], [5.79, 5.1, 37.43], [2.0, 8.12, 37.02], [5.8, 6.94, 36.42], [2.0, 10.03, 35.93], [4.44, 8.53, 35.82], [7.15, 8.52, 35.81], [4.43, 5.85, 35.08], [7.16, 5.85, 35.08], [2.0, 7.35, 35.01], [5.79, 9.67, 34.54], [2.0, 5.47, 33.93], [5.79, 7.79, 33.48], [3.36, 9.27, 33.39], [0.64, 9.29, 33.38], [3.36, 6.59, 32.65], [0.63, 6.61, 32.66], [5.78, 5.1, 32.56], [2.0, 8.16, 32.11], [5.79, 6.99, 31.5], [1.99, 10.04, 31.03], [4.44, 8.52, 30.91], [7.13, 8.53, 30.91], [4.42, 5.85, 30.22], [7.13, 5.84, 30.24], [1.98, 7.36, 30.14], [5.79, 9.63, 29.6], [2.0, 5.46, 29.01], [5.77, 7.89, 28.4], [3.32, 9.27, 28.47], [0.62, 9.23, 28.43], [3.36, 6.61, 27.8], [0.58, 6.52, 27.84], [5.78, 5.18, 27.76], [1.9, 8.0, 27.17], [2.0, 10.67, 38.26], [5.79, 2.43, 38.27], [3.4, 3.86, 38.27], [0.59, 3.87, 38.26], [3.4, 1.22, 37.6], [0.6, 1.23, 37.6], [5.79, 10.47, 37.43], [2.0, 2.75, 37.02], [5.8, 1.57, 36.42], [2.0, 4.66, 35.93], [4.44, 3.16, 35.82], [7.15, 3.16, 35.81], [4.43, 0.48, 35.08], [7.16, 0.48, 35.08], [2.0, 1.98, 35.01], [5.79, 4.31, 34.54], [2.0, 0.1, 33.93], [5.79, 2.42, 33.48], [3.36, 3.9, 33.39], [0.64, 3.92, 33.38], [3.36, 1.23, 32.65], [0.64, 1.24, 32.65], [5.8, 10.47, 32.55], [2.01, 2.79, 32.09], [5.8, 1.63, 31.48], [1.99, 4.67, 31.01], [4.42, 3.16, 30.92], [7.15, 3.17, 30.94], [4.44, 0.46, 30.24], [7.17, 0.49, 30.19], [1.97, 1.99, 30.09], [5.77, 4.28, 29.59], [1.97, 0.07, 29.03], [5.83, 2.48, 28.57], [3.4, 3.96, 28.39], [0.6, 3.89, 28.41], [3.44, 1.23, 27.83], [0.68, 1.15, 27.68], [5.84, 10.59, 27.78], [2.02, 2.65, 27.75]], "relaxed_positions_A": [[5.9, 8.11, 6.54], [1.69, 8.11, 6.53], [3.79, 9.57, 6.74], [7.59, 9.23, 6.88], [1.48, 0.01, 7.09], [6.12, 0.01, 7.09], [1.92, 6.7, 8.5], [5.67, 6.7, 8.5], [1.8, 1.2, 8.69], [5.79, 1.2, 8.69], [3.79, 8.3, 8.56], [0.0, 5.51, 8.64], [0.0, 2.12, 8.62], [3.8, 0.72, 8.37], [0.0, 8.55, 8.69], [3.8, 5.18, 8.61], [1.58, 10.7, 10.19], [2.26, 2.7, 10.06], [5.34, 2.7, 10.05], [6.01, 10.7, 10.2], [7.59, 4.04, 10.36], [3.8, 9.26, 10.6], [7.59, 9.32, 10.58], [3.79, 4.1, 10.38], [6.01, 8.07, 10.87], [5.35, 5.36, 10.88], [2.24, 5.36, 10.88], [1.58, 8.07, 10.87], [5.69, 1.34, 12.4], [1.9, 1.34, 12.4], [5.69, 6.71, 12.4], [1.9, 6.71, 12.4], [7.59, 2.68, 12.4], [3.8, 10.74, 12.4], [3.8, 7.57, 12.4], [0.0, 5.85, 12.4], [3.8, 3.16, 12.4], [0.0, 10.26, 12.4], [5.35, 5.37, 13.96], [6.03, 8.05, 13.96], [1.56, 8.05, 13.96], [2.24, 5.37, 13.96], [3.8, 9.39, 14.3], [0.0, 4.03, 14.3], [3.8, 4.03, 14.3], [0.0, 9.39, 14.3], [2.24, 2.68, 14.64], [1.56, 10.74, 14.64], [6.03, 10.74, 14.64], [5.35, 2.68, 14.64], [1.9, 6.71, 16.2], [5.69, 6.71, 16.2], [1.9, 1.34, 16.2], [5.69, 1.34, 16.2], [3.8, 8.05, 16.2], [0.0, 5.37, 16.2], [0.0, 2.2, 16.2], [3.8, 0.48, 16.2], [0.0, 8.53, 16.2], [3.8, 4.89, 16.2], [1.56, 0.0, 17.76], [2.24, 2.68, 17.76], [5.35, 2.68, 17.76], [6.03, 0.0, 17.76], [0.0, 4.03, 18.1], [3.8, 9.39, 18.1], [0.0, 9.39, 18.1], [3.8, 4.03, 18.1], [6.03, 8.05, 18.44], [5.35, 5.37, 18.44], [2.24, 5.37, 18.44], [1.56, 8.05, 18.44], [5.68, 1.41, 19.96], [1.93, 1.42, 20.0], [5.71, 6.67, 19.99], [1.88, 6.68, 19.98], [7.59, 2.71, 20.03], [3.8, 0.02, 19.99], [3.8, 7.57, 19.99], [0.0, 5.87, 19.96], [3.8, 3.18, 20.02], [7.58, 10.25, 20.02], [5.36, 5.34, 21.51], [6.04, 8.05, 21.54], [1.56, 8.04, 21.55], [2.23, 5.36, 21.53], [3.81, 9.25, 21.78], [7.57, 4.04, 22.05], [3.79, 4.1, 22.02], [0.0, 9.33, 21.86], [2.23, 2.72, 22.28], [1.61, 10.71, 22.2], [5.99, 10.71, 22.25], [5.35, 2.71, 22.3], [1.95, 6.66, 23.75], [5.68, 6.71, 23.94], [1.81, 1.25, 23.69], [5.77, 1.28, 23.68], [3.8, 8.25, 23.8], [0.01, 5.51, 23.76], [7.59, 2.16, 23.78], [3.8, 0.9, 24.05], [7.58, 8.57, 23.8], [3.8, 5.15, 23.77], [1.44, 10.68, 25.18], [6.08, 0.04, 25.31], [3.82, 9.72, 25.62], [7.49, 9.36, 25.65], [5.89, 8.07, 25.91], [1.78, 8.09, 25.85], [2.0, 5.25, 38.29], [5.8, 7.74, 38.3], [3.4, 9.17, 38.3], [0.6, 9.18, 38.3], [3.4, 6.53, 37.63], [0.61, 6.54, 37.64], [5.8, 5.04, 37.47], [2.0, 8.06, 37.06], [5.8, 6.88, 36.45], [2.0, 9.97, 35.97], [4.44, 8.47, 35.85], [7.16, 8.46, 35.85], [4.43, 5.79, 35.11], [7.16, 5.79, 35.12], [2.0, 7.29, 35.05], [5.8, 9.61, 34.57], [2.0, 5.41, 33.97], [5.8, 7.73, 33.51], [3.37, 9.21, 33.42], [0.64, 9.23, 33.41], [3.36, 6.54, 32.68], [0.64, 6.55, 32.69], [5.79, 5.04, 32.61], [2.01, 8.12, 32.12], [5.79, 6.93, 31.54], [2.0, 10.02, 31.06], [4.44, 8.48, 30.93], [7.13, 8.49, 30.93], [4.43, 5.82, 30.26], [7.13, 5.8, 30.28], [1.98, 7.33, 30.16], [5.79, 9.57, 29.61], [1.99, 5.44, 29.07], [5.76, 7.87, 28.34], [3.31, 9.23, 28.5], [0.62, 9.19, 28.46], [3.35, 6.57, 27.86], [0.57, 6.5, 27.89], [5.77, 5.14, 27.83], [1.9, 7.96, 27.19], [2.0, 10.62, 38.29], [5.8, 2.37, 38.3], [3.4, 3.8, 38.3], [0.6, 3.81, 38.3], [3.4, 1.16, 37.63], [0.61, 1.17, 37.64], [5.8, 10.41, 37.47], [2.0, 2.69, 37.06], [5.8, 1.51, 36.45], [2.0, 4.6, 35.97], [4.44, 3.1, 35.85], [7.16, 3.1, 35.85], [4.43, 0.42, 35.11], [7.16, 0.42, 35.12], [2.0, 1.93, 35.05], [5.8, 4.25, 34.57], [2.0, 0.04, 33.97], [5.8, 2.36, 33.51], [3.37, 3.85, 33.42], [0.64, 3.86, 33.41], [3.36, 1.17, 32.67], [0.64, 1.18, 32.67], [5.81, 10.41, 32.59], [2.01, 2.74, 32.11], [5.8, 1.56, 31.52], [1.99, 4.64, 31.05], [4.42, 3.12, 30.96], [7.15, 3.12, 30.97], [4.45, 0.43, 30.26], [7.17, 0.44, 30.22], [1.98, 1.96, 30.12], [5.78, 4.23, 29.66], [1.95, 0.05, 29.05], [5.82, 2.44, 28.61], [3.39, 3.92, 28.45], [0.6, 3.86, 28.45], [3.44, 1.2, 27.87], [0.65, 1.13, 27.72], [5.83, 10.56, 27.8], [2.01, 2.64, 27.73]], "largest_force_eV_per_A": 0.029}, "notes_on_the_results": {"warnings": ["La₂Hf₂O₇'s bare levels, and so the dipole, are those of its partly filled plane, and may be far from a real surface's. So may the line-up, where the crystals hardly bond."]}, "run_times": ["structure search with the learned potential PET-MAD and D3 (190 atoms): 461 s on 16 vCPUs (Intel Xeon).", "r²SCAN+rVV10 potentials and edges of a bulk crystal in our DFT code (22 atoms): 9 s on 16 vCPUs (AMD EPYC).", "HSE06 band edges of a bulk crystal in our DFT code (22 atoms): 20 s on 60 vCPUs (AMD EPYC).", "r²SCAN+rVV10 relaxation of a slab in our DFT code, 3 runs (80 to 190 atoms): 73 to 1,480 s each on 16 vCPUs (AMD EPYC, Intel Xeon).", "r²SCAN+rVV10 single point of a slab in our DFT code (190 atoms): 395 s on 60 vCPUs (Intel Xeon).", "r²SCAN+rVV10 single point of a slab in our DFT code, 2 runs (80 to 110 atoms): 121 to 269 s each on 16 vCPUs (Intel Xeon)."]}